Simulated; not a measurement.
{"series": "On oxides, a metal atom takes 3 Cl and then 2 PEt₃", "what_changes": "the surface", "about": "These values are gathered from the members' own records, and the series may have further members that aren't given here. A pair of members is compared in the methods that have both. The methods disagree on it if two put it in opposite orders, each by more than any stated margin, and it's otherwise too close to tell if one is within that margin. Signs are counted likewise. A percentage is null where the mean size is within the margin. Agreement between methods doesn't show that they're right.", "quantities": [{"quantity": "the energy to take up the last ligand, in eV", "methods_and_checks": ["A model of a step in thermal atomic layer etching. Materials and reagents are varied systematically, so this pair needn't be a known or workable etch. Each value is the energy of its equation's right side less the left, so a large positive one is a very unfavourable step. What isn't in square brackets is a gas. Each gas is the one written molecule, though some would condense or form dimers, as those of Al and Ga do strongly. Plane-wave PAW DFT, with no zero-point terms. Learned potentials proposed the structures, r²SCAN+rVV10 converged them, and any other method is a single point on those. RPBE has no dispersion term, so can put a state that dispersion binds, as it does a large adsorbed molecule, far too high. This sort of step hasn't been checked against measurements on surfaces. With two or more ligands on the atom, one search alone can miss a far lower form. "], "members": [{"member": "bare bixbyite In₂O₃(111)", "note": "[In with 3 Cl and 1 PEt₃, 3 H] + PEt₃ → [In with 3 Cl and 2 PEt₃, 3 H]. With 3 Cl and 1 PEt₃, 1 Cl lies under the surface, and no way there was calculated. So that state's energy isn't that of binding on top. With 3 Cl and 1 PEt₃, 2 of the surface's own O have changed site. That state's energy includes this, on which the methods can differ much. With 3 Cl and 2 PEt₃, the In atom has moved 5.4 Å from its site, and is already partly removed. PEt₃ is triethylphosphine. By a learned potential, the surface with 3 Cl and 1 PEt₃ on its In atom and 3 H on its O atoms is metastable by about 1.3 eV. Its own record lists a doubt.", "r²SCAN+rVV10": -0.46, "HSE06-D3(BJ)": -0.58, "rev-vdW-DF2": -0.46, "RPBE": 0.47, "ωB97M-V": -0.33}, {"member": "bare bixbyite Y₂O₃(111)", "note": "No reliable value was found."}, {"member": "bare α-Al₂O₃(0001)", "note": "[Al with 3 Cl and 1 PEt₃, 3 H] + PEt₃ → [Al with 3 Cl and 2 PEt₃, 3 H]. With 3 Cl and 1 PEt₃, the Al atom has moved 4.7 Å from its site, and is already partly removed. With 3 Cl and 1 PEt₃, a ligand is mainly bonded to a neighbouring Al atom. In r²SCAN+rVV10 the first PEt₃'s uptake costs 0.95 eV. So the state with one may be a forced one, or have a lower form, which makes the second's uptake look stronger. With 3 Cl and 2 PEt₃, the Al atom has moved 5.5 Å from its site, and is already partly removed. PEt₃ is triethylphosphine. By a learned potential, the surface with 3 Cl and 2 PEt₃ on its Al atom and 3 H on its O atoms is metastable by about 4.5 eV. Its own record lists a doubt.", "r²SCAN+rVV10": -0.63, "HSE06-D3(BJ)": -0.82, "rev-vdW-DF2": -0.53, "RPBE": 0.69, "ωB97M-V": -0.62}, {"member": "bare β-Ga₂O₃(010)", "note": "[Ga with 3 Cl and 1 PEt₃, 3 H] + PEt₃ → [Ga with 3 Cl and 2 PEt₃, 3 H]. With 3 Cl and 1 PEt₃, 2 of the surface's own O have changed site. That state's energy includes this, on which the methods can differ much. With 3 Cl and 1 PEt₃, the Ga atom has moved 4.2 Å from its site, and is already partly removed. With 3 Cl and 1 PEt₃, a ligand is mainly bonded to a neighbouring Ga atom. With 3 Cl and 2 PEt₃, 1 of the surface's own O has changed site. That state's energy includes this, on which the methods can differ much. With 3 Cl and 2 PEt₃, the Ga atom has moved 3.4 Å from its site, and is already partly removed. PEt₃ is triethylphosphine. By a learned potential, the surface with 3 Cl and 2 PEt₃ on its Ga atom and 3 H on its O atoms is metastable by about 2.1 eV. The whole face can rebuild to a lower form. Its own record lists a doubt.", "r²SCAN+rVV10": -0.47, "HSE06-D3(BJ)": -0.61, "rev-vdW-DF2": -0.36, "ωB97M-V": -0.51}]}, {"quantity": "the energy for the atom to leave with its ligands, in eV", "methods_and_checks": ["A model of a step in thermal atomic layer etching. Materials and reagents are varied systematically, so this pair needn't be a known or workable etch. Each value is the energy of its equation's right side less the left, so a large positive one is a very unfavourable step. What isn't in square brackets is a gas. Each gas is the one written molecule, though some would condense or form dimers, as those of Al and Ga do strongly. Plane-wave PAW DFT, with no zero-point terms. Learned potentials proposed the structures, r²SCAN+rVV10 converged them, and any other method is a single point on those. RPBE has no dispersion term, so can put a state that dispersion binds, as it does a large adsorbed molecule, far too high. This sort of step hasn't been checked against measurements on surfaces. With two or more ligands on the atom, one search alone can miss a far lower form. "], "members": [{"member": "bare bixbyite In₂O₃(111)", "note": "[In with 3 Cl and 2 PEt₃, 3 H] → [vacancy, 3 H] + InCl₃(PEt₃)₂. With 3 Cl and 2 PEt₃, the In atom has moved 5.4 Å from its site, and is already partly removed. By a learned potential, the surface with 3 Cl and 2 PEt₃ on its In atom and 3 H on its O atoms is metastable by about 0.7 eV. Its own record lists a doubt.", "r²SCAN+rVV10": 3.03, "HSE06-D3(BJ)": 3.11, "rev-vdW-DF2": 2.42, "RPBE": -0.26, "ωB97M-V": 3.14}, {"member": "bare bixbyite Y₂O₃(111)", "note": "No reliable value was found."}, {"member": "bare α-Al₂O₃(0001)", "note": "[Al with 3 Cl and 2 PEt₃, 3 H] → [vacancy, 3 H] + AlCl₃(PEt₃)₂. With 3 Cl and 2 PEt₃, the Al atom has moved 5.5 Å from its site, and is already partly removed. By a learned potential, the surface with 3 Cl and 2 PEt₃ on its Al atom and 3 H on its O atoms is metastable by about 4.5 eV. Its own record lists a doubt.", "r²SCAN+rVV10": 2.82, "HSE06-D3(BJ)": 3.34, "rev-vdW-DF2": 2.52, "RPBE": 0.11, "ωB97M-V": 2.91}, {"member": "bare β-Ga₂O₃(010)", "note": "[Ga with 3 Cl and 2 PEt₃, 3 H] → [vacancy, 3 H] + GaCl₃(PEt₃)₂. With 3 Cl and 2 PEt₃, 1 of the surface's own O has changed site. That state's energy includes this, on which the methods can differ much. With 3 Cl and 2 PEt₃, the Ga atom has moved 3.4 Å from its site, and is already partly removed. Around the vacancy, 1 of the surface's own O has changed site. That state's energy includes this, on which the methods can differ much. By a learned potential, the surface with 3 Cl and 2 PEt₃ on its Ga atom and 3 H on its O atoms is metastable by about 2.1 eV. The whole face can rebuild to a lower form. Its own record lists a doubt.", "r²SCAN+rVV10": 3.07, "HSE06-D3(BJ)": 3.22, "rev-vdW-DF2": 2.48, "ωB97M-V": 3.16}]}, {"quantity": "the energy of the whole removal from this site, in eV", "methods_and_checks": ["A model of a step in thermal atomic layer etching. Materials and reagents are varied systematically, so this pair needn't be a known or workable etch. Each value is the energy of its equation's right side less the left, so a large positive one is a very unfavourable step. What isn't in square brackets is a gas. Each gas is the one written molecule, though some would condense or form dimers, as those of Al and Ga do strongly. Plane-wave PAW DFT, with no zero-point terms. Learned potentials proposed the structures, r²SCAN+rVV10 converged them, and any other method is a single point on those. RPBE has no dispersion term, so can put a state that dispersion binds, as it does a large adsorbed molecule, far too high. This sort of step hasn't been checked against measurements on surfaces. With two or more ligands on the atom, one search alone can miss a far lower form. "], "members": [{"member": "bare bixbyite In₂O₃(111)", "note": "[surface] + 3 HCl + 2 PEt₃ → [vacancy, 3 H] + InCl₃(PEt₃)₂. Its own record lists a doubt.", "r²SCAN+rVV10": -4.09, "HSE06-D3(BJ)": -4.25, "rev-vdW-DF2": -3.72, "RPBE": -2.95, "ωB97M-V": -3.97}, {"member": "bare bixbyite Y₂O₃(111)", "note": "[surface] + 3 HCl + 2 PEt₃ → [vacancy, 3 H] + YCl₃(PEt₃)₂.", "r²SCAN+rVV10": -2.98, "HSE06-D3(BJ)": -3.08, "rev-vdW-DF2": -2.66, "RPBE": -2.42, "ωB97M-V": -2.81}, {"member": "bare α-Al₂O₃(0001)", "note": "[surface] + 3 HCl + 2 PEt₃ → [vacancy, 3 H] + AlCl₃(PEt₃)₂. Its own record lists a doubt.", "r²SCAN+rVV10": -3.9, "HSE06-D3(BJ)": -3.84, "rev-vdW-DF2": -3.48, "RPBE": -2.51, "ωB97M-V": -3.64}, {"member": "bare β-Ga₂O₃(010)", "note": "[surface] + 3 HCl + 2 PEt₃ → [vacancy, 3 H] + GaCl₃(PEt₃)₂. Around the vacancy, 1 of the surface's own O has changed site. That state's energy includes this, on which the methods can differ much. The whole face can rebuild to a lower form. Its own record lists a doubt.", "r²SCAN+rVV10": -6.38, "HSE06-D3(BJ)": -6.46, "rev-vdW-DF2": -5.89, "RPBE": -5.0, "ωB97M-V": -6.18}], "agreement": {"margin": 0.03, "all methods but RPBE": {"on_each_member's_sign": {"agree": 4, "disagree": 0}, "on_each_pair's_order": {"agree": 6, "disagree": 0}}, "all methods": {"on_each_member's_sign": {"agree": 4, "disagree": 0}, "on_each_pair's_order": {"agree": 6, "disagree": 0}}, "HSE06-D3(BJ) against r²SCAN+rVV10": {"on_each_member's_sign": {"agree": 4, "disagree": 0}, "on_each_pair's_order": {"agree": 6, "disagree": 0}, "mean_difference": -0.07, "mean_absolute_difference_as_percent_of_the_mean_size": 2.3, "mean_absolute_difference_in_changes_between_members_as_percent_of_their_mean_size": 6.5}, "rev-vdW-DF2 against r²SCAN+rVV10": {"on_each_member's_sign": {"agree": 4, "disagree": 0}, "on_each_pair's_order": {"agree": 6, "disagree": 0}, "mean_difference": 0.4, "mean_absolute_difference_as_percent_of_the_mean_size": 9.2, "mean_absolute_difference_in_changes_between_members_as_percent_of_their_mean_size": 5.4}, "ωB97M-V against r²SCAN+rVV10": {"on_each_member's_sign": {"agree": 4, "disagree": 0}, "on_each_pair's_order": {"agree": 6, "disagree": 0}, "mean_difference": 0.187, "mean_absolute_difference_as_percent_of_the_mean_size": 4.3, "mean_absolute_difference_in_changes_between_members_as_percent_of_their_mean_size": 4.3}, "RPBE against r²SCAN+rVV10": {"on_each_member's_sign": {"agree": 4, "disagree": 0}, "on_each_pair's_order": {"agree": 6, "disagree": 0}, "mean_difference": 1.12, "mean_absolute_difference_as_percent_of_the_mean_size": 25.8, "mean_absolute_difference_in_changes_between_members_as_percent_of_their_mean_size": 26.3}}}, {"quantity": "the energy of the whole removal from the bulk crystal, in eV", "methods_and_checks": ["A model of a step in thermal atomic layer etching. Materials and reagents are varied systematically, so this pair needn't be a known or workable etch. Each value is the energy of its equation's right side less the left, so a large positive one is a very unfavourable step. What isn't in square brackets is a gas. Each gas is the one written molecule, though some would condense or form dimers, as those of Al and Ga do strongly. Plane-wave PAW DFT, with no zero-point terms. Learned potentials proposed the structures, r²SCAN+rVV10 converged them, and any other method is a single point on those. RPBE has no dispersion term, so can put a state that dispersion binds, as it does a large adsorbed molecule, far too high. This sort of step hasn't been checked against measurements on surfaces. With two or more ligands on the atom, one search alone can miss a far lower form. "], "members": [{"member": "bare bixbyite In₂O₃(111)", "note": "[In's share of the crystal] + 3 HCl + 2 PEt₃ → InCl₃(PEt₃)₂ + 1.5 H₂O. It doesn't depend on the face. Its own record lists a doubt.", "r²SCAN+rVV10": -2.86, "HSE06-D3(BJ)": -3.1, "rev-vdW-DF2": -2.8, "RPBE": -2.64, "ωB97M-V": -2.79}, {"member": "bare bixbyite Y₂O₃(111)", "note": "[Y's share of the crystal] + 3 HCl + 2 PEt₃ → YCl₃(PEt₃)₂ + 1.5 H₂O. It doesn't depend on the face.", "r²SCAN+rVV10": -1.57, "rev-vdW-DF2": -1.41, "RPBE": -1.54, "ωB97M-V": -1.44}, {"member": "bare α-Al₂O₃(0001)", "note": "[Al's share of the crystal] + 3 HCl + 2 PEt₃ → AlCl₃(PEt₃)₂ + 1.5 H₂O. It doesn't depend on the face. Its own record lists a doubt.", "r²SCAN+rVV10": -0.98, "HSE06-D3(BJ)": -1.07, "rev-vdW-DF2": -0.92, "RPBE": -0.81, "ωB97M-V": -0.8}, {"member": "bare β-Ga₂O₃(010)", "note": "[Ga's share of the crystal] + 3 HCl + 2 PEt₃ → GaCl₃(PEt₃)₂ + 1.5 H₂O. It doesn't depend on the face. Its own record lists a doubt.", "r²SCAN+rVV10": -2.4, "HSE06-D3(BJ)": -2.58, "rev-vdW-DF2": -2.37, "RPBE": -2.08, "ωB97M-V": -2.24}]}]}